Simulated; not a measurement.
{"material": "Pa-3 RuS₂(100) on P6₃/mmc CuAlO₂(10-10)", "family": "junctions of semiconductors and insulators", "design": {"substrate": "CuAlO2 P6_3/mmc", "film": "RuS2", "fit": 1}, "method": "One abrupt interface between two stoichiometric slabs in vacuum, at 0 K, with the film strained to the substrate. Indices are on the axes of each space group's standard setting. Each crystal was relaxed beforehand in r²SCAN+rVV10 in VASP. The learned potential PET-MAD ranked its faces and endings, and with D3 chose the arrangement, and but for magnetic metals and some other magnets set the film's thinning and inner displacements and each slab's far face, which DFT holds as they are. r²SCAN+rVV10 in our DFT code (PAW, 480 eV, dipole correction) relaxed up to 6 Å on each side of the interface, and the same atoms of each slab alone, for up to three pairs of endings. The values are those of the pair with the highest work of separation less the cost of its two cuts, which is the potential's less what the bare slabs gain in DFT. Band edges are those of the unstrained bulk crystals in HSE06, plus any spin–orbit shift from r²SCAN in VASP, lined up by the atoms' potentials in each slab's middle, and followed to the interface along any field there.", "check_against_measurements": {"summary": "The valence offsets were compared with published measurements on 103 pairs, whatever face was measured, and the conduction offsets on 40, many of them derived from measured gaps. They were 0.91 and 0.93 eV off (root mean square). Half of the valence offsets were within 0.38 eV, but 19 missed by over 1 eV, and the worst by 3.9 eV. Sorted afterwards, those with a face that is said to be made neutral by a partly filled plane, or with a warning of a field, did no better than predicting no change, and those with a gap of over 6 eV were about 1.2 eV off. The work and the dipole are unchecked. About a fifth of the library was added after this comparison: most of its magnets, ordered alloys and semimetals, every crystal of over 24 atoms, and those with Pr, Nd or a noble gas.", "properties": {"valence offset": {"bar": "missed, with a mean error in a change of 0.92 eV, against a bar of 0.35 and 1.76 for predicting no change", "least_change_taken_as_resolved": "0.95 eV"}, "conduction offset": {"bar": "missed, with a mean error in a change of 0.70 eV, against a bar of 0.35 and 1.42 for predicting no change", "least_change_taken_as_resolved": "0.95 eV"}}}, "warnings": ["Nothing tests how far the two crystals would react in time, or whether this interface could be grown. Other faces, endings or oxygen contents can give very different values."], "substrate": {"formula": "CuAlO2", "space_group": "P6_3/mmc", "lattice_lengths_A": [2.834, 2.834, 11.297], "face": "(10-10)", "cells_in_the_ending": 1, "outer_planes_before_relaxing": "CuO₂, Al₂ at 0.8 Å, CuO₂ at 1.6 Å, CuO₂ at 2.5 Å", "on_the_relaxed_bare_face": "each element's outermost atom lies at a depth of 0.0 Å for Cu, 0.0 Å for O and 0.8 Å for Al", "hse06_gap_eV": 3.5, "r2scan_rvv10_gap_without_spin_orbit_coupling_eV": 2.26, "spin_orbit_coupling_included": true, "bare_ionisation_energy_eV": 6.17, "bare_electron_affinity_eV": 2.67}, "film": {"formula": "RuS2", "space_group": "Pa-3", "lattice_lengths_A": [5.618, 5.618, 5.618], "face": "(100)", "cells_in_the_ending": 1, "outer_planes_before_relaxing": "S₂, Ru₂ at 0.6 Å, S₂ at 1.3 Å, S₂ at 2.8 Å", "on_the_relaxed_bare_face": "each element's outermost atom lies at a depth of 0.0 Å for S and 0.7 Å for Ru", "note": "The lattice lengths are the unstrained crystal's, and the bare levels the strained film's.", "hse06_gap_eV": 1.75, "r2scan_rvv10_gap_without_spin_orbit_coupling_eV": 0.89, "spin_orbit_coupling_included": true, "bare_ionisation_energy_eV": 6.11, "bare_electron_affinity_eV": 4.36}, "fit": "2 cells of RuS₂(100) on 2 of CuAlO₂(10-10), with [010] along [1-210], in 64.0 Å² and 224 atoms; the film is strained by +0.9% and +0.5% in the plane and −0.1% along its normal", "values": {"valence_offset_eV": 0.21, "conduction_offset_eV": -1.55, "work_of_separation_J_per_m2": 0.48, "shortest_distance_across_A": 2.41, "interface_dipole_eV": 0.15, "alignment": "straddling (type I), with the lower conduction edge in RuS₂ and the higher valence edge in RuS₂"}, "standard_errors": {}, "definitions": {"valence_offset_eV": "The film's valence edge less the substrate's.", "conduction_offset_eV": "The film's conduction edge less the substrate's.", "work_of_separation_J_per_m2": "The energy to part the interface into two relaxed slabs, with the film still strained.", "shortest_distance_across_A": "The shortest distance between an atom of the substrate and one of the film.", "interface_dipole_eV": "How far joining raises the film's levels against the substrate's, from where a common vacuum level puts them."}, "search": ["the learned potential PET-MAD, with D3's dispersion, relaxed 32 placings, and has a work of separation of 0.48 J/m² for this one", "CuAlO₂ ends, before relaxing and in one cell of its face, in CuO₂, Al₂ at 0.8 Å, CuO₂ at 1.6 Å, CuO₂ at 2.5 Å", "RuS₂ ends, before relaxing and in one cell of its face, in S₂, Ru₂ at 0.6 Å, S₂ at 1.3 Å, S₂ at 2.8 Å"], "other_endings": [], "bonding": "shortest distance across 2.41 Å (S–Cu, the film's atom first); contacts within 1.17 times their covalent radii and 0.7 Å of both atoms' shortest: S–Cu 1.6 per nm² at 2.41 Å, Ru–Cu 1.6 per nm² at 3.09 Å", "structure": {"cell_A": [[5.667, 0.0, 0.0], [0.0, 11.297, 0.0], [0.0, 0.0, 56.0]], "symbols": "Cu O O Al Al Cu O O Cu O O Al Al Cu O O Cu O O Al Al Cu O O Cu O O Al Al Cu O O Cu O O Al Al Cu O O Cu O O Al Al Cu O O Cu O O Al Al Cu O O Cu O O Al Al Cu O O Cu O O Al Al Cu O O Cu O O Al Al Cu O O Cu O O Al Al Cu O O Cu O O Al Al Cu O O Cu O O Al Al Cu O O Cu O O Al Al Cu O O Cu O O Al Al Cu O O Cu O O Al Al Cu O O S S Ru Ru S S S S Ru Ru S S S S Ru Ru S S S S Ru Ru S S S S Ru Ru S S S S Ru Ru S S S S Ru Ru S S S S Ru Ru S S S S Ru Ru S S S S Ru Ru S S S S Ru Ru S S S S Ru Ru S S S S Ru Ru S S S S Ru Ru S S S S Ru Ru S S S S Ru Ru S S", "substrate_atoms": 128, "positions_from_the_learned_potential_A": [[0.0, 2.82, 6.95], [5.67, 0.96, 6.98], [5.66, 4.68, 6.98], [1.42, 0.2, 7.8], [1.42, 5.44, 7.8], [2.83, 8.47, 8.61], [2.83, 10.34, 8.51], [2.83, 6.6, 8.51], [1.42, 2.82, 9.49], [1.42, 0.97, 9.49], [1.42, 4.68, 9.49], [5.67, 11.27, 10.25], [5.67, 5.67, 10.25], [1.42, 8.47, 11.05], [1.42, 10.32, 11.06], [1.42, 6.62, 11.06], [0.0, 2.82, 11.89], [0.0, 0.96, 11.89], [5.67, 4.69, 11.89], [1.42, 0.0, 12.71], [1.42, 5.65, 12.71], [2.83, 8.47, 13.53], [2.83, 10.33, 13.53], [2.83, 6.61, 13.53], [1.42, 2.82, 14.34], [1.42, 0.96, 14.34], [1.42, 4.69, 14.34], [0.0, 0.0, 15.16], [0.0, 5.65, 15.16], [1.42, 8.47, 15.98], [1.42, 10.33, 15.98], [1.42, 6.61, 15.98], [0.0, 2.82, 16.8], [0.0, 0.96, 16.8], [0.0, 4.69, 16.8], [1.42, 0.0, 17.62], [1.42, 5.65, 17.62], [2.83, 8.47, 18.43], [2.83, 10.33, 18.43], [2.83, 6.61, 18.43], [1.42, 2.82, 19.25], [1.42, 0.96, 19.25], [1.42, 4.69, 19.25], [0.0, 0.0, 20.07], [0.0, 5.65, 20.07], [1.42, 8.47, 20.89], [1.42, 10.34, 20.89], [1.42, 6.6, 20.89], [5.67, 2.82, 21.74], [5.67, 0.97, 21.72], [5.67, 4.67, 21.72], [1.42, 0.02, 22.53], [1.42, 5.62, 22.53], [2.83, 8.47, 23.29], [2.83, 10.33, 23.3], [2.84, 6.61, 23.31], [1.41, 2.82, 24.19], [1.42, 0.95, 24.26], [1.42, 4.69, 24.26], [0.0, 11.11, 24.95], [5.67, 5.85, 24.95], [1.41, 8.48, 25.98], [1.4, 10.36, 25.78], [1.4, 6.6, 25.76], [2.83, 2.82, 6.95], [2.83, 0.96, 6.98], [2.83, 4.68, 6.98], [4.25, 0.2, 7.8], [4.25, 5.44, 7.8], [5.66, 8.47, 8.61], [5.67, 10.34, 8.51], [5.66, 6.6, 8.51], [4.25, 2.82, 9.49], [4.25, 0.97, 9.49], [4.25, 4.68, 9.49], [2.83, 11.27, 10.25], [2.83, 5.67, 10.25], [4.25, 8.47, 11.05], [4.25, 10.32, 11.06], [4.25, 6.62, 11.06], [2.83, 2.82, 11.89], [2.83, 0.96, 11.89], [2.83, 4.69, 11.89], [4.25, 0.0, 12.71], [4.25, 5.65, 12.71], [5.67, 8.47, 13.53], [5.67, 10.33, 13.53], [5.67, 6.61, 13.53], [4.25, 2.82, 14.34], [4.25, 0.96, 14.34], [4.25, 4.69, 14.34], [2.83, 0.0, 15.16], [2.83, 5.65, 15.16], [4.25, 8.47, 15.98], [4.25, 10.33, 15.98], [4.25, 6.61, 15.98], [2.83, 2.82, 16.8], [2.83, 0.96, 16.8], [2.83, 4.69, 16.8], [4.25, 0.0, 17.62], [4.25, 5.65, 17.62], [5.67, 8.47, 18.43], [5.67, 10.33, 18.43], [5.67, 6.61, 18.43], [4.25, 2.82, 19.25], [4.25, 0.96, 19.25], [4.25, 4.69, 19.25], [2.83, 0.0, 20.07], [2.83, 5.65, 20.07], [4.25, 8.47, 20.89], [4.25, 10.34, 20.89], [4.25, 6.6, 20.89], [2.84, 2.82, 21.74], [2.84, 0.97, 21.72], [2.84, 4.67, 21.72], [4.25, 0.02, 22.53], [4.25, 5.63, 22.53], [0.01, 8.47, 23.27], [0.0, 10.33, 23.28], [5.67, 6.62, 23.28], [4.25, 2.83, 24.18], [4.25, 0.95, 24.27], [4.25, 4.7, 24.28], [2.84, 11.11, 24.99], [2.84, 5.84, 25.0], [4.26, 8.48, 25.89], [4.27, 10.32, 25.77], [4.27, 6.63, 25.8], [4.01, 2.47, 49.04], [5.54, 5.29, 49.05], [0.49, 3.16, 48.36], [3.41, 5.98, 48.36], [2.72, 3.76, 47.88], [1.17, 0.93, 47.88], [3.99, 0.88, 46.3], [5.56, 3.71, 46.3], [0.52, 5.88, 45.67], [3.37, 3.05, 45.67], [2.71, 5.24, 45.04], [1.18, 2.42, 45.04], [4.0, 2.42, 43.49], [5.56, 5.24, 43.49], [0.53, 3.05, 42.87], [3.37, 5.88, 42.87], [2.73, 3.69, 42.24], [1.16, 0.87, 42.24], [4.0, 0.87, 40.69], [5.56, 3.69, 40.69], [0.53, 5.88, 40.06], [3.36, 3.06, 40.06], [2.73, 5.24, 39.44], [1.16, 2.42, 39.43], [4.0, 2.42, 37.88], [5.56, 5.24, 37.88], [0.53, 3.05, 37.26], [3.37, 5.88, 37.26], [2.73, 3.69, 36.63], [1.16, 0.87, 36.63], [4.0, 0.87, 35.08], [5.56, 3.69, 35.07], [0.53, 5.88, 34.45], [3.36, 3.06, 34.45], [2.73, 5.24, 33.83], [1.16, 2.42, 33.82], [4.01, 2.42, 32.28], [5.55, 5.24, 32.28], [0.54, 3.06, 31.64], [3.35, 5.88, 31.64], [2.73, 3.71, 31.02], [1.16, 0.88, 31.01], [4.0, 0.93, 29.44], [5.55, 3.75, 29.42], [0.58, 5.98, 28.92], [3.32, 3.15, 28.96], [2.71, 5.26, 28.26], [1.17, 2.47, 28.23], [4.01, 8.12, 49.04], [5.54, 10.94, 49.05], [0.49, 8.8, 48.36], [3.41, 0.33, 48.36], [2.72, 9.4, 47.88], [1.17, 6.58, 47.88], [3.99, 6.53, 46.3], [5.56, 9.36, 46.3], [0.52, 0.23, 45.67], [3.37, 8.7, 45.67], [2.71, 10.89, 45.04], [1.18, 8.06, 45.04], [4.0, 8.07, 43.49], [5.56, 10.89, 43.49], [0.53, 8.7, 42.87], [3.37, 0.23, 42.87], [2.73, 9.34, 42.24], [1.16, 6.51, 42.24], [4.0, 6.52, 40.69], [5.56, 9.34, 40.69], [0.53, 0.23, 40.06], [3.36, 8.71, 40.06], [2.73, 10.89, 39.44], [1.16, 8.07, 39.43], [4.0, 8.07, 37.88], [5.56, 10.89, 37.88], [0.53, 8.7, 37.26], [3.37, 0.23, 37.26], [2.73, 9.34, 36.63], [1.16, 6.51, 36.63], [4.0, 6.52, 35.08], [5.56, 9.34, 35.07], [0.53, 0.23, 34.45], [3.36, 8.71, 34.45], [2.73, 10.89, 33.83], [1.16, 8.07, 33.82], [4.0, 8.07, 32.27], [5.55, 10.89, 32.29], [0.53, 8.71, 31.65], [3.35, 0.23, 31.66], [2.73, 9.35, 31.01], [1.15, 6.52, 31.01], [4.0, 6.59, 29.4], [5.55, 9.42, 29.44], [0.57, 0.33, 28.93], [3.33, 8.81, 28.92], [2.7, 10.96, 28.29], [1.21, 8.11, 28.31]], "relaxed_positions_A": [[0.0, 2.82, 6.95], [5.67, 0.96, 6.98], [5.66, 4.68, 6.98], [1.42, 0.2, 7.8], [1.42, 5.44, 7.8], [2.83, 8.47, 8.61], [2.83, 10.34, 8.51], [2.83, 6.6, 8.51], [1.42, 2.82, 9.49], [1.42, 0.97, 9.49], [1.42, 4.68, 9.49], [5.67, 11.27, 10.25], [5.67, 5.67, 10.25], [1.42, 8.47, 11.05], [1.42, 10.32, 11.06], [1.42, 6.62, 11.06], [0.0, 2.82, 11.89], [0.0, 0.96, 11.89], [5.67, 4.69, 11.89], [1.42, 0.0, 12.71], [1.42, 5.65, 12.71], [2.83, 8.47, 13.53], [2.83, 10.33, 13.53], [2.83, 6.61, 13.53], [1.42, 2.82, 14.34], [1.42, 0.96, 14.34], [1.42, 4.69, 14.34], [0.0, 0.0, 15.16], [0.0, 5.65, 15.16], [1.42, 8.47, 15.98], [1.42, 10.33, 15.98], [1.42, 6.61, 15.98], [0.0, 2.82, 16.8], [0.0, 0.96, 16.8], [0.0, 4.69, 16.8], [1.42, 0.0, 17.62], [1.42, 5.65, 17.62], [2.83, 8.47, 18.43], [2.83, 10.33, 18.43], [2.83, 6.61, 18.43], [1.42, 2.82, 19.25], [1.42, 0.96, 19.25], [1.42, 4.69, 19.25], [0.0, 0.0, 20.07], [0.0, 5.65, 20.07], [1.42, 8.47, 20.89], [1.42, 10.34, 20.89], [1.42, 6.6, 20.89], [5.66, 2.82, 21.73], [5.66, 0.97, 21.72], [5.66, 4.67, 21.72], [1.42, 0.02, 22.53], [1.42, 5.61, 22.54], [2.81, 8.46, 23.31], [2.83, 10.32, 23.3], [2.83, 6.6, 23.32], [1.41, 2.81, 24.16], [1.41, 0.95, 24.25], [1.41, 4.67, 24.24], [-0.0, 11.1, 24.94], [5.66, 5.83, 24.95], [1.4, 8.47, 25.88], [1.39, 10.34, 25.77], [1.39, 6.58, 25.76], [2.83, 2.82, 6.95], [2.83, 0.96, 6.98], [2.83, 4.68, 6.98], [4.25, 0.2, 7.8], [4.25, 5.44, 7.8], [5.66, 8.47, 8.61], [5.67, 10.34, 8.51], [5.66, 6.6, 8.51], [4.25, 2.82, 9.49], [4.25, 0.97, 9.49], [4.25, 4.68, 9.49], [2.83, 11.27, 10.25], [2.83, 5.67, 10.25], [4.25, 8.47, 11.05], [4.25, 10.32, 11.06], [4.25, 6.62, 11.06], [2.83, 2.82, 11.89], [2.83, 0.96, 11.89], [2.83, 4.69, 11.89], [4.25, 0.0, 12.71], [4.25, 5.65, 12.71], [5.67, 8.47, 13.53], [5.67, 10.33, 13.53], [5.67, 6.61, 13.53], [4.25, 2.82, 14.34], [4.25, 0.96, 14.34], [4.25, 4.69, 14.34], [2.83, 0.0, 15.16], [2.83, 5.65, 15.16], [4.25, 8.47, 15.98], [4.25, 10.33, 15.98], [4.25, 6.61, 15.98], [2.83, 2.82, 16.8], [2.83, 0.96, 16.8], [2.83, 4.69, 16.8], [4.25, 0.0, 17.62], [4.25, 5.65, 17.62], [5.67, 8.47, 18.43], [5.67, 10.33, 18.43], [5.67, 6.61, 18.43], [4.25, 2.82, 19.25], [4.25, 0.96, 19.25], [4.25, 4.69, 19.25], [2.83, 0.0, 20.07], [2.83, 5.65, 20.07], [4.25, 8.47, 20.89], [4.25, 10.34, 20.89], [4.25, 6.6, 20.89], [2.83, 2.82, 21.73], [2.84, 0.97, 21.72], [2.83, 4.67, 21.72], [4.25, 0.01, 22.53], [4.24, 5.62, 22.53], [0.01, 8.47, 23.28], [-0.0, 10.32, 23.28], [5.66, 6.61, 23.29], [4.25, 2.82, 24.18], [4.25, 0.94, 24.28], [4.25, 4.69, 24.28], [2.83, 11.1, 24.99], [2.83, 5.82, 25.0], [4.24, 8.46, 25.92], [4.27, 10.29, 25.76], [4.26, 6.62, 25.8], [4.03, 2.49, 48.99], [5.56, 5.32, 48.99], [0.5, 3.18, 48.3], [3.42, 6.0, 48.3], [2.74, 3.78, 47.82], [1.18, 0.96, 47.83], [4.01, 0.91, 46.24], [5.58, 3.73, 46.24], [0.53, 5.9, 45.62], [3.39, 3.08, 45.61], [2.73, 5.26, 44.98], [1.19, 2.44, 44.98], [4.01, 2.44, 43.44], [5.57, 5.27, 43.44], [0.54, 3.08, 42.81], [3.38, 5.9, 42.81], [2.74, 3.72, 42.18], [1.18, 0.89, 42.19], [4.01, 0.89, 40.63], [5.57, 3.72, 40.63], [0.54, 5.91, 40.0], [3.37, 3.08, 40.0], [2.74, 5.27, 39.38], [1.18, 2.44, 39.38], [4.01, 2.44, 37.82], [5.57, 5.27, 37.83], [0.54, 3.08, 37.2], [3.38, 5.9, 37.2], [2.74, 3.72, 36.57], [1.18, 0.89, 36.58], [4.01, 0.89, 35.02], [5.57, 3.72, 35.02], [0.54, 5.91, 34.39], [3.37, 3.08, 34.39], [2.74, 5.27, 33.77], [1.18, 2.44, 33.77], [4.02, 2.44, 32.23], [5.56, 5.27, 32.23], [0.54, 3.08, 31.59], [3.37, 5.91, 31.59], [2.73, 3.72, 30.96], [1.18, 0.91, 30.96], [4.01, 0.95, 29.41], [5.56, 3.78, 29.39], [0.59, 6.01, 28.88], [3.33, 3.18, 28.9], [2.72, 5.26, 28.21], [1.18, 2.46, 28.19], [4.03, 8.14, 48.99], [5.56, 10.97, 48.99], [0.5, 8.83, 48.3], [3.42, 0.36, 48.3], [2.74, 9.43, 47.82], [1.18, 6.61, 47.83], [4.01, 6.56, 46.24], [5.58, 9.38, 46.24], [0.53, 0.25, 45.62], [3.39, 8.73, 45.61], [2.73, 10.91, 44.98], [1.19, 8.09, 44.98], [4.01, 8.09, 43.44], [5.57, 10.92, 43.44], [0.54, 8.73, 42.81], [3.38, 0.25, 42.81], [2.74, 9.37, 42.18], [1.18, 6.54, 42.19], [4.01, 6.54, 40.63], [5.57, 9.37, 40.63], [0.54, 0.26, 40.0], [3.37, 8.73, 40.0], [2.74, 10.92, 39.38], [1.18, 8.09, 39.38], [4.01, 8.09, 37.82], [5.57, 10.92, 37.83], [0.54, 8.73, 37.2], [3.38, 0.25, 37.2], [2.74, 9.37, 36.57], [1.18, 6.54, 36.58], [4.01, 6.54, 35.02], [5.57, 9.37, 35.02], [0.54, 0.26, 34.39], [3.37, 8.73, 34.39], [2.74, 10.92, 33.77], [1.18, 8.09, 33.77], [4.02, 8.1, 32.22], [5.56, 10.92, 32.24], [0.54, 8.73, 31.6], [3.38, 0.26, 31.61], [2.74, 9.37, 30.95], [1.18, 6.55, 30.96], [4.02, 6.61, 29.37], [5.58, 9.43, 29.4], [0.59, 0.35, 28.9], [3.35, 8.83, 28.85], [2.74, 11.0, 28.23], [1.21, 8.13, 28.25]], "largest_force_eV_per_A": 0.048}, "run_times": ["structure search with the learned potential PET-MAD and D3 (224 atoms): 422 s on 16 vCPUs (AMD EPYC).", "r²SCAN+rVV10 potentials and edges of a bulk crystal in our DFT code, 2 runs (8 to 12 atoms): 5 to 6 s each on 16 vCPUs (AMD EPYC, Intel Xeon).", "HSE06 band edges of a bulk crystal in our DFT code, 2 runs (8 to 12 atoms): 9 to 10 s each on 16 vCPUs (AMD EPYC, Intel Xeon).", "r²SCAN+rVV10 relaxation of a slab in our DFT code, 3 runs (96 to 224 atoms): 80 to 915 s each on 16 vCPUs (AMD EPYC, Intel Xeon).", "r²SCAN+rVV10 single point of a slab in our DFT code, 3 runs (96 to 224 atoms): 35 to 292 s each on 16 vCPUs (AMD EPYC, Intel Xeon)."]}